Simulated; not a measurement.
{"film": "amorphous InGaZnO₄ of low density (5.53 g/cm³)", "defect": "an oxygen vacancy", "series": "Oxygen vacancies in amorphous InGaZnO₄ of low density (5.53 g/cm³), from site to site", "method": "Plane-wave PAW DFT in our DFT code, at the one k-point (¼, ¼, ¼) and at the film's own fixed lattice. r²SCAN found the structures, with the middle of a smooth cutoff at 330 eV in the searches and then at 540 eV. HSE06, DD-PBE0 and HISS are single points at those structures, at 510 eV. DD-PBE0 has 1/ε∞ = 0.292 of exact exchange, by the film's calculated ε∞, and HISS is a double range-separated hybrid. An even number of electrons was relaxed without spin, and then tested for a lower magnetic state in r²SCAN, but in the hybrids only at saddles with a narrow gap. \"HSE06, relaxed\" is no single point, but has each structure converged again in HSE06. At each charge DFT relaxed starting structures about the site, and for a full shell that stayed there a learned potential proposed more. The lowest form at the site was taken, which needn't be the lowest in the cell. Where hops were searched, it then settled, step by step, into any lower minimum that it reaches with its electrons kept, either over less than 0.2 eV or, if that minimum is no hop away, by a way no higher than its lowest hop. Values are for the settled form unless they say otherwise. A vacancy lies at that O site of the perfect film which is left over when all O are matched to those by the least movement, so it can move while trapped electrons stay on some of the same metals. An ionised one often settles at another site, and its main level then includes that move. Annealing, which wasn't done, would let an ionised one find lower sites and the glass close up further about it, and so raise its levels. A hop moves an O or H by over 1.5 Å to another site, or changes what an H is bonded to. It keeps any trapped electrons at every minimum and saddle on its way, and in r²SCAN has a barrier back of at least 0.15 eV. Its barrier is r²SCAN's highest saddle over the start, with no zero-point energy or correction for images. Where it has several, those within 0.1 eV of that one were tested too, and some lower ones, as where its prefactor is large. Its rate adds the waiting time over any of them that lengthens the wait by a quarter or more in some method. An untested one may still be the slowest. A rate is along that one way, and counts no time in any minimum but the start. A hop's end may fall further. A single hop may be undone, so these aren't the activation energies of diffusion. Climbing-image nudged elastic bands (NEBs) ran towards the likeliest neighbouring minima. A saddle was sought at each hump, and any that converged was relaxed down both sides, until saddles, or NEBs with no hump, joined the two ends, or a few rounds had run. The lowest hops found are given, with each sort of end in turn. Rates are from harmonic transition-state theory with quantum modes and no thermal expansion, times Skodje and Truhlar's tunnelling factor for a parabolic barrier. A prefactor is one saddle's rate divided by exp(−barrier/kT), so it includes the zero-point energy, which the barrier leaves out. Every method's rate has r²SCAN's prefactor, in which any other mode within 15 cm⁻¹ of zero counts as 15. The modes are the whole cell's, at the lower cutoff. Structures and charges are r²SCAN's. In, Ga and Zn count as bonded to O within 2.65, 2.35 and 2.5 Å, and to H within 2.45, 2.2 and 2.25. A bond to O is broken or made if it passes that by 0.15 Å on both sides. Coordinates are in Å from the O, the vacant site, the H or the middle of two H.", "film's_making": "The film is modelled by 8 cubic, periodic and stoichiometric cells of 168 atoms, with no surface and no hydrogen of their own. A learned potential cooled each from a melt, at 10 K/ps from 1,900 to 700 K, in a swollen box that it then released, which left it less dense, with wider voids. r²SCAN relaxed the cells to zero pressure, though a cube keeps a shear stress of about 1 GPa, and aged them: it put a vacancy (neutral, and +2) or a proton at each O, or a hydride beside each metal atom, relaxed, undid that and relaxed again, and kept any form that was over 0.04 eV lower with no O–O or metal–metal bond. A wider search can still find lower ones. A sputtered or ALD film isn't made so, and its structure may differ.", "known_errors": "At 34 sites r²SCAN's search was repeated with twice the effort and another seed. Of their 50 lowest barriers, 37 stayed within 0.05 eV. The rest moved by a median of 24%, and three several-fold, mostly as the defect began in another form. At the full cutoff and with opposite finite differences, 12 hops' r²SCAN prefactors moved by 0.08 of a decade (root mean square; 20%), but the harmonic approximation itself wasn't tested. Converged again in cells eight times as large, in r²SCAN at the lower cutoff, 61 barriers moved by 0.10 eV (root mean square; 12% of their mean), and most where the defect rearranges the film widely. Nine more had saddles whose filled level lay over r²SCAN's conduction edge or within 0.3 eV of it, and at least four of those ionised. Even with their electrons kept at the defect, the nine fell by 25% on average (17% in HSE06 at those structures), and two by over 75%. At the same structures, 31 r²SCAN barriers differed in VASP by 0.05 eV (root mean square; 6%). Against the RPA at the same structures, 36 barriers of defects with H were on average 12% lower in r²SCAN, and 7 to 8% in HSE06 and DD-PBE0, while HISS's scattered by 12%. For 24 of bare vacancies, the root mean square difference was 5% in HSE06 and DD-PBE0, 10% in r²SCAN and 14% in HISS. ", "lab_check": "We found no measured barrier or rate that is known to be this defect's, so these values are unchecked. Models of films' anneals and transistors' drift that were built on like calculations have missed their tests against measurements.", "cell": {"atoms": "In24 Ga24 Zn24 O96", "side_Å": 13.19, "film's_density_g/cm³": 5.53}, "site": "cell 8, site 85 (In2Zn), an O that was chosen at random, apart from its cell's others", "charges": [{"charge": "+2", "start": {"vacant_O_site_in_the_perfect_film": {"its_metals_(and_how_many_O_each_has)": "Zn at 1.96 Å (4 O), In at 2.05 Å (6 O), In at 2.07 Å (6 O)", "Bader_charge_e": -1.26, "electron's_potential_energy_over_the_mean_at_O_eV": 0.57}}, "search": "12 relaxations at neighbouring places, 20 NEBs and 24 saddles", "hops": [{"hop": "the vacancy moves", "saddles_on_the_way": 1, "at_the_highest": "a rearrangement on the way", "film's_change": {"furthest_move": "O by 2.41 Å", "move_over_0.5_Å": "2 O and 1 Zn", "bonds_broken": "1 In–O, 1 Ga–O and 1 Zn–O", "bonds_made": "1 In–O, 1 Ga–O and 2 Zn–O"}, "saddle": {"its_unstable_mode_moves_most": "O", "moving_O's_metals": "In at 2.05 Å (5 O), In at 2.32 Å (6 O), In at 2.40 Å (6 O)", "atoms_within_3.5_Å_of_the_moving_O_xyz": "O 0.00 0.00 0.00; In 1.03 -1.67 -0.59; In -1.95 -0.33 -1.20; Ga -1.36 -0.07 1.97; In 0.74 1.99 -1.14; O -0.46 -1.22 -2.40; O -2.54 0.71 0.75; O -1.49 1.81 -1.61; O -0.35 2.86 0.68; O -0.09 0.91 2.82; Ga -2.03 2.43 0.10; O -0.08 -1.87 2.71; O -2.61 -2.20 -0.48", "imaginary_wavenumber_cm⁻¹": 118}, "end": {"metals_about_the_emptied_site": "In2Ga2"}, "end_over_the_start_eV": {"r²SCAN": -0.31, "HSE06": -0.37, "DD-PBE0": -0.37, "HISS": -0.39, "HSE06, relaxed": -0.38}, "barrier_eV": {"r²SCAN": 0.3, "HSE06": 0.4, "DD-PBE0": 0.45, "HISS": 0.59, "HSE06, relaxed": 0.4}, "barrier's_range_across_methods": {"eV": 0.29, "percent_of_their_mean": 68}, "zero-point_change_eV": -0.06, "rates": {"100 °C": {"prefactor_THz": 76.0, "log10_of_the_rate_per_second": {"r²SCAN": 9.9, "HSE06": 8.5, "DD-PBE0": 7.8, "HISS": 5.9, "HSE06, relaxed": 8.4}, "range_in_decades": 3.9}, "250 °C": {"prefactor_THz": 59.0, "log10_of_the_rate_per_second": {"r²SCAN": 10.9, "HSE06": 9.9, "DD-PBE0": 9.4, "HISS": 8.1, "HSE06, relaxed": 9.9}, "range_in_decades": 2.8}, "400 °C": {"prefactor_THz": 53.0, "log10_of_the_rate_per_second": {"r²SCAN": 11.5, "HSE06": 10.7, "DD-PBE0": 10.4, "HISS": 9.3, "HSE06, relaxed": 10.7}, "range_in_decades": 2.2}}}, {"hop": "the vacancy moves", "saddles_on_the_way": 3, "at_the_highest": "a rearrangement on the way", "film's_change": {"furthest_move": "O by 3.24 Å", "move_over_0.5_Å": "2 O, 1 In and 2 Zn", "bonds_broken": "2 In–O and 2 Zn–O", "bonds_made": "1 In–O, 1 Ga–O and 3 Zn–O"}, "saddle": {"its_unstable_mode_moves_most": "O", "moving_O's_metals": "In at 2.03 Å (5 O), In at 2.07 Å (6 O)", "atoms_within_3.5_Å_of_the_moving_O_xyz": "O 0.00 0.00 0.00; In -0.30 -1.74 1.00; In -0.57 1.99 0.04; Zn -0.89 0.07 -2.40; Zn 2.46 0.76 1.01; O -0.36 1.84 -2.08; O 1.59 2.41 0.61; O 0.11 -2.92 -0.85; O -2.35 -1.25 1.76; O -2.90 1.47 -0.14; O 1.50 -2.31 1.92", "imaginary_wavenumber_cm⁻¹": 147}, "end": {"metals_about_the_emptied_site": "In3Zn"}, "end_over_the_start_eV": {"r²SCAN": -0.23, "HSE06": -0.26, "DD-PBE0": -0.26, "HISS": -0.29}, "barrier_eV": {"r²SCAN": 0.56, "HSE06": 0.55, "DD-PBE0": 0.57, "HISS": 0.6, "HSE06, relaxed": 0.54}, "barrier's_range_across_methods": {"eV": 0.06, "percent_of_their_mean": 10}, "zero-point_change_eV": -0.02, "rates": {"100 °C": {"prefactor_THz": 36.0, "log10_of_the_rate_per_second": {"r²SCAN": 6.0, "HSE06": 6.2, "DD-PBE0": 5.9, "HISS": 5.5, "HSE06, relaxed": 6.2}, "range_in_decades": 0.8}, "250 °C": {"prefactor_THz": 37.0, "log10_of_the_rate_per_second": {"r²SCAN": 8.2, "HSE06": 8.3, "DD-PBE0": 8.1, "HISS": 7.8, "HSE06, relaxed": 8.3}, "range_in_decades": 0.6}, "400 °C": {"prefactor_THz": 38.0, "log10_of_the_rate_per_second": {"r²SCAN": 9.4, "HSE06": 9.5, "DD-PBE0": 9.3, "HISS": 9.1, "HSE06, relaxed": 9.5}, "range_in_decades": 0.4}}, "notes": ["At the end, relaxing in HSE06 led to another structure, with a move of 0.7 Å, so that has no value."]}, {"hop": "the vacancy moves", "saddles_on_the_way": 1, "film's_change": {"furthest_move": "O by 1.73 Å", "move_over_0.5_Å": "2 O", "bonds_broken": "1 In–O and 1 Zn–O", "bonds_made": "1 In–O and 1 Ga–O"}, "saddle": {"its_unstable_mode_moves_most": "O", "moving_O's_metals": "Zn at 1.90 Å (4 O), In at 2.02 Å (5 O)", "atoms_within_3.5_Å_of_the_moving_O_xyz": "O 0.00 0.00 0.00; Zn -1.29 -0.58 -1.28; In -0.83 1.44 1.15; In -0.62 -2.25 1.65; O 1.36 1.90 1.69; O -2.17 -1.94 -0.02; In 0.86 1.94 -2.36; Zn 2.56 0.47 2.03; O -3.06 1.06 0.76; O -2.68 0.68 -2.08; Zn 3.26 -0.50 -1.12", "imaginary_wavenumber_cm⁻¹": 146}, "end": {"metals_about_the_emptied_site": "In2Zn"}, "end_over_the_start_eV": {"r²SCAN": 0.39, "HSE06": 0.38, "DD-PBE0": 0.39, "HISS": 0.38, "HSE06, relaxed": 0.38}, "barrier_eV": {"r²SCAN": 0.68, "HSE06": 0.7, "DD-PBE0": 0.72, "HISS": 0.76, "HSE06, relaxed": 0.7}, "barrier's_range_across_methods": {"eV": 0.08, "percent_of_their_mean": 11}, "zero-point_change_eV": -0.01, "rates": {"100 °C": {"prefactor_THz": 23.0, "log10_of_the_rate_per_second": {"r²SCAN": 4.1, "HSE06": 3.9, "DD-PBE0": 3.6, "HISS": 3.1, "HSE06, relaxed": 3.9}, "range_in_decades": 1.0}, "250 °C": {"prefactor_THz": 23.0, "log10_of_the_rate_per_second": {"r²SCAN": 6.8, "HSE06": 6.6, "DD-PBE0": 6.4, "HISS": 6.0, "HSE06, relaxed": 6.6}, "range_in_decades": 0.7}, "400 °C": {"prefactor_THz": 23.0, "log10_of_the_rate_per_second": {"r²SCAN": 8.2, "HSE06": 8.1, "DD-PBE0": 8.0, "HISS": 7.7, "HSE06, relaxed": 8.1}, "range_in_decades": 0.6}}}]}, {"charge": "0", "start": {"vacant_O_site_in_the_perfect_film": {"its_metals_(and_how_many_O_each_has)": "Zn at 1.96 Å (4 O), In at 2.05 Å (6 O), In at 2.07 Å (6 O)", "Bader_charge_e": -1.26, "electron's_potential_energy_over_the_mean_at_O_eV": 0.57}, "trapped_electrons": {"of_the_highest_filled_level": "In with 3 O has 28% (and gains 0.81 e), In with 5 O has 13% (and gains 0.36 e)", "closest_of_those_metals": "In–In at 3.14 Å, against 3.73 in the perfect film"}}, "search": "13 relaxations at neighbouring places, 18 NEBs and 20 saddles", "ionising": "It can give electrons to the conduction band. In r²SCAN the lowest such way found has its top 0.92 eV over the start. That is only an upper bound, and has no rate, since the band lies well over its true edge at this k-point. That way is lower than any hop that was found at this charge, so in r²SCAN it would probably ionise first.", "hops": [{"hop": "the vacancy moves", "saddles_on_the_way": 3, "film's_change": {"furthest_move": "O by 2.64 Å", "move_over_0.5_Å": "2 O, 2 Zn and 1 In", "bonds_broken": "1 Ga–O and 3 Zn–O", "bonds_made": "3 In–O"}, "saddle": {"its_unstable_mode_moves_most": "O", "moving_O's_metals": "Zn at 1.96 Å (3 O), In at 2.03 Å (5 O), Zn at 2.47 Å (4 O)", "atoms_within_3.5_Å_of_the_moving_O_xyz": "O 0.00 0.00 0.00; Zn 1.88 -0.07 -0.52; In -1.28 0.66 -1.43; Zn 0.85 2.28 0.41; O 2.50 -0.83 1.27; O -2.55 1.48 0.54; O -0.43 -0.01 -3.24; In 1.65 0.13 2.87; In -1.03 -3.10 -0.63; O 1.95 2.02 1.94; O -2.21 -0.69 2.54; O -0.69 3.05 1.49; O -1.31 2.66 -1.84; In -1.76 1.42 2.66", "imaginary_wavenumber_cm⁻¹": 168}, "end": {"trapped_electrons": {"of_the_highest_filled_level": "Ga with 3 O has 18% (and gains 0.71 e), Zn with 3 O has 15% (and gains 0.34 e), Zn with 3 O has 8% (and gains 0.17 e)", "closest_of_those_metals": "Ga–Zn at 2.57 Å, against 2.73 in the perfect film"}, "metals_about_the_emptied_site": "InGaZn2"}, "end_over_the_start_eV": {"r²SCAN": 0.53, "HSE06": 0.63, "DD-PBE0": 0.65, "HISS": 0.68, "HSE06, relaxed": 0.63}, "barrier_eV": {"r²SCAN": 1.67, "HSE06": 1.83, "DD-PBE0": 1.88, "HISS": 1.97, "HSE06, relaxed": 1.82}, "barrier's_range_across_methods": {"eV": 0.29, "percent_of_their_mean": 16}, "zero-point_change_eV": -0.05, "other_saddles_that_slow_it": [{"over_r²SCAN's_highest_eV": {"r²SCAN": -0.07, "HSE06": -0.03, "DD-PBE0": -0.02, "HISS": -0.01}, "imaginary_wavenumber_cm⁻¹": 57, "zero-point_change_eV": -0.04, "prefactor_THz": {"100 °C": 12.0, "250 °C": 11.0, "400 °C": 10.0}}, {"over_r²SCAN's_highest_eV": {"r²SCAN": -0.08, "HSE06": 0.12, "DD-PBE0": 0.26, "HISS": 0.37}, "imaginary_wavenumber_cm⁻¹": 76, "zero-point_change_eV": -0.05, "prefactor_THz": {"100 °C": 25.0, "250 °C": 21.0, "400 °C": 19.0}}], "rates": {"100 °C": {"prefactor_THz": 34.0, "log10_of_the_rate_per_second": {"DD-PBE0": -15.5}}, "250 °C": {"prefactor_THz": 29.0, "log10_of_the_rate_per_second": {"DD-PBE0": -7.3}}, "400 °C": {"prefactor_THz": 27.0, "log10_of_the_rate_per_second": {"DD-PBE0": -2.8}}}, "notes": ["Its rates count the other saddles given too, while the barrier and the prefactor beside them are those of r²SCAN's highest alone. A height over it is from single points at both saddles, as the search left them, with spin tested only at a narrow gap.", "It has no rate in r²SCAN, HSE06, HISS and relaxed HSE06, where at another of its saddles the highest filled level lies over the conduction edge or within 0.3 eV of it."]}]}], "note_on_the_runs": "A run of rough relaxations has up to four, with the time of all and the steps of the longest.", "run_times": ["rough r²SCAN relaxations of a search, in our DFT code, 7 runs (167 atoms): 100 to 432 s each on 8 vCPUs (AMD EPYC).", "rough r²SCAN bands, with their saddles and descents, in our DFT code, 38 runs (167 atoms): 90 to 2,155 s each on 8 vCPUs (AMD EPYC, Intel Xeon).", "r²SCAN saddle search and single point, in our DFT code, 5 runs (167 atoms): 242 to 381 s each on 8 vCPUs (AMD EPYC).", "single points in HSE06, DD-PBE0, HISS, with the search for lower states, in our DFT code, 8 runs (167 atoms): 39 to 113 s each on one H200.", "HSE06 saddle search and single point, in our DFT code, 4 runs (167 atoms): 29 to 44 s each on one H200.", "r²SCAN relaxation and single point, in our DFT code, 4 runs (167 atoms): 186 to 272 s each on 8 vCPUs (AMD EPYC, Intel Xeon).", "HSE06 relaxation and single point, in our DFT code, 4 runs (167 atoms): 21 to 26 s each on one H200.", "the whole cell's rough r²SCAN force constants, by finite differences, in our DFT code, 6 runs (167 atoms): 162 to 188 s each on one H200.", "the whole cell's rough r²SCAN force constants, by finite differences, in our DFT code, 2 runs (167 atoms): 200 to 201 s each on one H100.", "single points in r²SCAN, HSE06, DD-PBE0, HISS, with the search for lower states, in our DFT code, 6 runs (167 atoms): 46 to 242 s each on one H100."]}